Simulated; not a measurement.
{"formula": "FrRb3Au4", "space_group": "R-3m", "property": "effective masses", "method": {"name": "r²SCAN without spin–orbit coupling or phonons, as the bare bands' conductivity masses, averaged over each edge's carriers at 300 K", "program": "The DFT code and BoltzTraP2 26.3.1", "known_error": "In our tests against HSE06 with spin–orbit coupling, r²SCAN's mean masses were 8% off for the electrons of 12 semiconductors and 13% off for the holes of nine, which were mostly too light."}, "notes": ["A carrier's mass is the harmonic mean over directions.", "The distance to the next band is the least at one k-point, among the states within 0.1 eV of the edge.", "Spin–orbit coupling on its heavy atoms can change the masses markedly.", "Coordinates of k are in the reciprocal axes of the conventional cell.", "The remaining notes are on the crystal's structure and ground state.", "Nearly all the compounds of Fr from which the hull is built are copies of like elements' compounds, so a missing competing phase is likelier than usual.", "In an intermetallic compound, boride, carbide or silicide of a transition metal, the gap in r²SCAN can be too wide as well as too narrow."], "structure": {"cell": {"a": 5.882, "c": 28.943}, "sites": [["Fr", "3a", 0, 0, 0], ["Rb", "3b", 0, 0, 0.5], ["Rb", "6c", 0, 0, 0.2491], ["Au", "6c", 0, 0, 0.1277], ["Au", "6c", 0, 0, 0.3786]], "relaxed_in": "r²SCAN", "starting_structure": "a guess, made by putting other elements into another crystal's structure, with its cell estimated from like compounds, by learned potentials and a fit to DFT's volumes"}, "values": {"electron_mass_mₑ": 0.25, "electron_masses_by_direction_mₑ": {"in the ab plane": 0.26, "along c": 0.25}, "electron_density_of_states_mass_mₑ": 0.63, "effective_density_of_conduction_states_at_300_K_per_cm3": 1.2e+19, "conduction_bottom_at": "zone-boundary point k = (0, 0.5, 1)", "distance_to_the_next_conduction_band_eV": 2.1, "hole_mass_mₑ": 0.23, "hole_masses_by_direction_mₑ": {"in the ab plane": 0.23, "along c": 0.22}, "hole_density_of_states_mass_mₑ": 0.21, "effective_density_of_valence_states_at_300_K_per_cm3": 2.5e+18, "valence_top_at": "Γ", "distance_to_the_next_valence_band_eV": 1.54}, "ground_state": {"method": "r²SCAN", "program": "dft", "energy_above_hull_meV_per_atom": 28, "magnetic_order": "none"}, "run_times": {"this_property": ["r²SCAN single point with band energies (8 atoms, 108 k-points, bands at 28 k-points): 17 s on 4 vCPUs (AMD EPYC).", "r²SCAN single point with band energies, 5 runs (8 atoms, 108 k-points): from 7 s (bands at 134 k-points) to 35 s (bands at 320 k-points) on 16 vCPUs, summing to 1.7 min.", "BoltzTraP2, band interpolation and Boltzmann transport (8 atoms, 2 bands, 568 irreducible k-points): 12 s on 4 vCPUs (Intel Xeon).", "Together these used 29 vCPU-minutes."]}}